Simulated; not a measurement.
{"formula": "Ag2Ta2O3F6", "space_group": "P2_12_12_1", "property": "orbital make-up of the electronic states", "method": {"name": "r²SCAN, with Löwdin's projections of the states", "program": "our DFT code", "known_error": "In our tests on 61 crystals, our DFT code and VASP agreed within 0.05 eV on a centre and 1 point on a share nine times in ten, but another choice of orbitals often changes a share by 10 to 60% of itself, and typically moves a centre by 0.1 eV, or by 0.3 for an early metal's d and 0.7 for a metal's p."}, "notes": ["Our DFT code projects the states on free atoms' orbitals, made orthogonal by Löwdin's method, and our own script averages over energy, so counts and shares are approximate.", "A shell's centre is the mean energy of the middle 80% of its filled states, over all its element's atoms, and its marks are the means around their 10% and 90% points. Its count includes its share of the bonds, so a formally empty shell has one too.", "What a shell has below the lowest energy that is counted, as in the 2s bands of N, O and F, is left out, so its count can be short.", "Energies are from the valence-band top, and states are counted down to −12 eV. A shell may have gaps between its marks, so its centre is a mean and needn't be a level. Weight in a distant band can pull a mark far out, and the centre too.", "The shares of the highest filled and the lowest empty state are means over any states that are degenerate with them. Those within 0.3 eV can differ, since a flatter band nearby can outweigh that state.", "The rest of the states lies in shells that aren't named, such as most elements' outer s, or in no orbital, as between the atoms. Most metals' empty p shells aren't projected on, so their neighbours' counts and shares take in part of that weight.", "These states are calculated without spin–orbit coupling, which would split Ta 5d.", "The remaining notes are on the crystal's structure and ground state.", "r²SCAN puts Cu's and Ag's filled d levels too high, so such a compound's gap is typically 1 to 2 eV too narrow, and can close.", "With spin–orbit coupling a gap in r²SCAN is usually too narrow, so it needn't be nearer the real one than the gap without."], "caution": "The crystal's structure or ground state is in some doubt; see the notes after the results.", "values": {"filled_shells": {"Ag 4d": {"electrons_per_atom": 10.0, "centre_eV": -0.49, "lower_mark_eV": -1.8, "upper_mark_eV": -0.1}, "Ta 5d": {"electrons_per_atom": 2.2, "centre_eV": -4.87, "lower_mark_eV": -6.1, "upper_mark_eV": -2.6}, "O 2p": {"electrons_per_atom": 4.9, "centre_eV": -3.18, "lower_mark_eV": -5.8, "upper_mark_eV": -1.5}, "F 2p": {"electrons_per_atom": 5.6, "centre_eV": -3.94, "lower_mark_eV": -5.5, "upper_mark_eV": -2.4}}, "shares_within_0.3_eV_of_the_valence_band_top_percent": {"Ag 4d": 86, "F 2p": 10, "O 2p": 3, "Ta 5d": 1, "the rest": 1}, "shares_within_0.3_eV_of_the_conduction_band_bottom_percent": {"Ta 5d": 84, "F 2p": 10, "O 2p": 1, "the rest": 5}, "shares_of_the_highest_filled_state_percent": {"Ag 4d": 77, "F 2p": 11, "O 2p": 9, "Ta 5d": 1, "the rest": 1}, "shares_of_the_lowest_empty_state_percent": {"Ta 5d": 81, "F 2p": 10, "O 2p": 1, "the rest": 8}}, "structure": {"cell": {"a": 5.619, "b": 9.096, "c": 14.398}, "sites": [["Ag", "4a", -0.0346, 0.1841, 0.4024], ["Ag", "4a", 0.0373, 0.5664, 0.8281], ["Ta", "4a", 0.0548, 0.02, 0.9493], ["Ta", "4a", 0.0541, 0.273, 0.1537], ["O", "4a", -0.0602, 0.6789, 0.4638], ["O", "4a", 0.1557, 0.9308, 0.3868], ["O", "4a", 0.1621, 0.6077, 0.6348], ["F", "4a", 0.0366, 0.8304, 0.8835], ["F", "4a", 0.0568, 0.3512, 0.2832], ["F", "4a", 0.2462, 0.1157, 0.2056], ["F", "4a", 0.2222, 0.6656, 0.3022], ["F", "4a", 0.2509, 0.902, 0.0393], ["F", "4a", 0.214, 0.4319, 0.4789]], "relaxed_in": "r²SCAN", "starting_structure": "a guess, made by putting other elements into another crystal's structure, and relaxing or resizing it with learned potentials"}, "ground_state": {"method": "r²SCAN", "program": "our DFT code", "energy_above_hull_meV_per_atom": 0, "magnetic_order": "none"}, "notes_on_the_results": {"notes": ["The remaining notes are on the crystal's structure and ground state.", "The crystal's relaxation moved far from the starting structure.", "The ground state's band edges weren't searched for again with spin–orbit coupling, so its gap with that may be too wide."]}, "run_times": {"this_property": ["Our DFT code, r²SCAN single point with density of states (52 atoms, 45 k-points, 240-point k-mesh for the density of states): 12 min on 16 vCPUs (Intel Xeon)."]}}